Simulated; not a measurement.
{"formula": "Ba7Ga(BO3)6", "space_group": "R-3", "property": "a calculation that gave no result", "of": {"calculation": "the phonons' Boltzmann equation", "settings": {"functional": "r2SCAN", "temperature": 300, "grain": 100}}, "method": {"name": "the phonons' Boltzmann equation, for the crystal as relaxed in r²SCAN", "program": "dft"}, "notes": ["The remaining notes are on the crystal's structure and ground state.", "Without a U, r²SCAN can turn an insulating oxide or halide with moments into a metal.", "r²SCAN can give a metal moments that are too large, or that the real one lacks, and can choose the wrong order."], "caution": "The crystal's structure or ground state is in some doubt; see the notes after the results.", "structure": {"cell": {"a": 13.039, "c": 9.58}, "sites": [["Ba", "3a", 0, 0, 0], ["Ba", "18f", 0.042, 0.4711, 0.2999], ["Ga", "3b", 0, 0, 0.5], ["B", "18f", 0.0582, 0.19, 0.2551], ["O", "18f", 0.0069, 0.2529, 0.2062], ["O", "18f", 0.0359, 0.1463, 0.3913], ["O", "18f", 0.0388, 0.8647, 0.1728]], "relaxed_in": "r²SCAN", "starting_structure": "a guess, made by putting other elements into another crystal's structure, and relaxing or resizing it with learned potentials"}, "ground_state": {"method": "r²SCAN", "program": "dft", "energy_above_hull_meV_per_atom": 11, "magnetic_order": "ferromagnetic", "kind_of_order_is_decided_in_this_method": false}, "notes_on_the_results": {"notes": ["The conductivity isn't settled, since in 8 of the 24 pairs of displaced supercells the electrons settled with other magnetic moments than the crystal's at rest. The supercells have other k-points and another smearing than the ground state, which can change a metal's moments too.", "The remaining notes are on the crystal's structure and ground state.", "The magnetic order is undecided, since the lowest states are too close to rank with confidence.", "The ground state's Fermi level lies less than 0.1 eV below a gap of about 4.8 eV, with 1 hole between them for every 32 atoms. A functional without exact exchange, or a high symmetry, can spread out a carrier that the real crystal traps."]}, "run_times": {"this_calculation": ["Drawing of randomly displaced supercells: 3 s on 4 vCPUs (AMD EPYC).", "r²SCAN single point, 52 runs (spin-polarised): from 66 s (96 atoms, 12 k-points) to 13 min (160 atoms, 36 k-points) on 16 vCPUs, summing to 2.8 h.", "Together these used 46 vCPU-hours."]}}